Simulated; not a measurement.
{"title": "Ordered monolayers of R–Si(OH)₃ (R = dodecyl) on hydroxylated rutile SnO₂(110), with 4.7 terminal OH and 4.7 bridging OH per nm²", "method": "Plane-wave PAW DFT in VASP 6.6.1, at 0 K with no vibrations. rev-vdW-DF2 relaxed the structures, and r²SCAN+rVV10, optB88-vdW and BEEF-vdW are single points on those. The three vdW-DFs use VASP's recommended PAW datasets at 500 eV, and r²SCAN+rVV10 harder ones at 600 eV. The single points have real-space projectors, a dipole correction and on a metal a finer mesh of k-points than the relaxations. Smearing is Gaussian, of 0.15 eV on a metal and otherwise 0.03, and energies are extrapolated to none. At each density, rigid molecules with extended chains were packed from random starts, the learned potential PET-MAD-S with D3 relaxed and varied the best of those, and DFT relaxed the lowest few. The free molecule is the lowest of up to four conformers, with its chain extended.", "known_errors": "This kind of calculation missed our marks against measured monolayers, each of which was compared at its measured density, or else at the one with the lowest energy per molecule. For 33 layers the change of work function was off by 0.5 to 0.6 eV (69 to 87%, by the functional), mostly too negative, which is about as poor as guessing one value. Only 8 of those were measured from a clean face, and there rev-vdW-DF2 was off by 0.4 eV (56%). The tilts of 22 were off by 23° (109%), mostly too large. The thicknesses of 13 were off by 18%, and the densities of 18 by 19%, both mostly too small. The energies are unchecked. A second, harder search of 55 random layers found a packing over 0.1 eV lower for 3 of them, by up to 0.3 eV (16%). It moved their changes of work function, which depend strongly on the packing, by about 0.14 eV (12%) on average, and by up to 1.6 eV. Finer k-points moved 16 layers' energies by at most 0.02 eV (0.3% on average). The layer is a perfect crystal with at most three molecules in its cell, on a flat face. So small a cell can space the heads unevenly, which overstates a layer's crowding. A real layer has disordered chains, domains and pinholes, and may rebuild the face, as thiolates do on Cu, Ag and Au by binding adatoms. The search started from the stated form of the head, with acidic protons free to move, so another form may be lower. No barrier to forming the layer, or to its falling apart, was calculated. The energies leave out the entropy that a gas loses on binding, and any solvent, so they don't by themselves say which density forms. Its silanols aren't condensed with each other, as a real silane layer's partly are.", "face": {"name": "hydroxylated rutile SnO₂(110), with 4.7 terminal OH and 4.7 bridging OH per nm²", "made": "The slab was cut from the bulk crystal, with 4 trilayers, of which the lowest 2 are held. Water was split on it, at places that were sought with the learned potential PET-MAD and ranked in r²SCAN+rVV10. Its back has the same ending, which is held too. It keeps the lattice constants of r²SCAN+rVV10, and was relaxed again in each layer's own cell.", "caveat": "Binding on this face changes with the number of layers. On the bare slab, split water is bound about 0.1 eV (6%) more weakly than with five or six."}, "molecule": {"formula": "C₁₂H₂₈O₃Si", "smiles": "O[Si](O)(O)CCCCCCCCCCCC", "R": "dodecyl"}, "equation": "O–H* + R–Si(OH)₃ → O–Si(OH)₂R* + H₂O", "notation": "* marks what is on the face, and a negative energy is downhill from the clean face and the gas. A tilt is from the face's normal, and the thickness runs from the clean face's highest atom to each molecule's highest, both other than H, and is averaged over the cell's molecules. The change of work function is that of the vacuum level over the face, against that under the slab. It leaves out band bending.", "layers": [{"molecules_per_nm²": 4.66, "area_per_molecule_Å²": 21.5, "molecules_in_the_cell": 2, "k_points": "3×3", "energy_of_the_equation_per_molecule_eV": {"rev-vdW-DF2": -1.13, "r²SCAN+rVV10": -1.25, "optB88-vdW": -1.63, "BEEF-vdW": -0.56}, "energy_per_area_in_rev-vdW-DF2_eV_per_nm²": -5.3, "change_of_work_function_eV": {"rev-vdW-DF2": 0.08, "r²SCAN+rVV10": 0.15, "optB88-vdW": 0.08, "BEEF-vdW": 0.08}, "tilt_of_each_tail_degrees": [29, 29], "thickness_Å": 15.0, "gauche_bonds_within_the_cell's_tails": 0, "each_molecule's_bonds_to_the_face_Å": ["Si–O 1.75", "Si–O 1.66"], "packings_relaxed_with_the_potential": 80, "DFT's_other_packings_above_it_eV_per_molecule": [0.06, 0.14], "notes_on_the_results": {"doubts": ["One of the face's O has moved by 1.1 Å under the layer, and the values include that change of the face."]}}, {"molecules_per_nm²": 3.11, "area_per_molecule_Å²": 32.2, "molecules_in_the_cell": 2, "k_points": "2×3", "energy_of_the_equation_per_molecule_eV": {"rev-vdW-DF2": -1.4, "r²SCAN+rVV10": -1.47, "optB88-vdW": -1.89, "BEEF-vdW": -1.02}, "energy_per_area_in_rev-vdW-DF2_eV_per_nm²": -4.4, "change_of_work_function_eV": {"rev-vdW-DF2": 0.22, "r²SCAN+rVV10": 0.26, "optB88-vdW": 0.22, "BEEF-vdW": 0.23}, "tilt_of_each_tail_degrees": [57, 55], "thickness_Å": 10.6, "gauche_bonds_within_the_cell's_tails": 0, "each_molecule's_bonds_to_the_face_Å": ["Si–O 1.65", "Si–O 1.66"], "packings_relaxed_with_the_potential": 80, "DFT's_other_packings_above_it_eV_per_molecule": [0.06, 0.06]}], "between_the_densities": {"molecules_per_nm²_with_the_lowest_energy_per_molecule": {"rev-vdW-DF2": 3.11, "r²SCAN+rVV10": 3.11, "optB88-vdW": 3.11, "BEEF-vdW": 3.11}, "one_density_is_within_0.05_eV_of_the_lowest_in_every_method": true, "energy_of_each_added_molecule_eV": {"from 3.11 to 4.66 per nm²": {"rev-vdW-DF2": -0.6, "r²SCAN+rVV10": -0.8, "optB88-vdW": -1.1, "BEEF-vdW": 0.4}}, "note": "An added molecule's energy is a small difference between two layers, which magnifies their errors several times."}, "structure_of_one_layer": {"molecules_per_nm²": 4.66, "cell_Å": [[5.242, 3.666, 0.0], [-3.845, 5.499, 0.0], [0.0, 0.0, 54.0]], "atoms_Å": ["O -0.92 6.79 1.44 held", "H -0.40 7.47 1.00 held", "O 3.25 6.51 2.10 held", "H 2.72 7.25 1.69 held", "O 3.20 3.79 3.24 held", "Sn -0.59 3.63 3.46 held", "Sn -1.19 7.28 3.39 held", "O -1.75 5.30 3.63 held", "O 0.80 4.44 4.74 held", "O 2.57 1.90 5.45 held", "Sn 0.71 4.57 6.80 held", "O -1.35 4.72 6.71 held", "O 2.76 4.42 6.85 held", "Sn -2.53 6.41 6.74 held", "O -3.81 5.45 8.05 held", "O -1.95 2.79 8.87", "Sn 2.01 5.51 10.19", "O 3.19 3.83 10.12", "O 0.82 7.18 10.17", "Sn 0.00 -0.01 10.14", "O -1.95 2.77 11.51", "O 0.00 -0.03 12.22", "O -1.33 4.77 13.51", "Sn -1.96 2.80 13.61", "Sn 3.93 2.77 13.60", "O 0.10 2.56 13.50", "O -3.71 5.43 14.86", "H -3.92 6.09 15.61", "O -2.17 3.04 15.63", "O 1.70 8.63 1.44 held", "H -3.02 5.64 1.00 held", "O 0.63 4.68 2.10 held", "H 0.10 5.42 1.69 held", "O 0.58 1.95 3.24 held", "Sn 2.03 5.46 3.46 held", "Sn 1.43 9.11 3.39 held", "O 0.87 7.13 3.63 held", "O 3.42 6.27 4.74 held", "O -0.05 0.07 5.45 held", "Sn -1.91 2.74 6.80 held", "O 1.27 6.56 6.71 held", "O 0.14 2.59 6.85 held", "Sn 0.09 8.24 6.74 held", "O -1.19 7.28 8.05 held", "O 0.67 4.61 8.87", "Sn -0.62 3.67 10.20", "O 0.56 1.98 10.14", "O -1.78 5.37 10.20", "Sn 2.62 1.85 10.13", "O 0.73 4.56 11.50", "O 2.62 1.91 12.25", "O 1.20 6.56 13.56", "Sn 0.72 4.54 13.58", "Sn 1.33 0.93 13.49", "O 2.79 4.46 13.57", "O -1.25 7.38 15.01", "O 0.79 4.23 15.59", "H 0.04 4.70 16.08", "Si -0.89 6.99 16.67", "O 0.73 7.12 16.85", "O -1.24 5.35 16.72", "C -1.57 7.70 18.27", "C -2.21 6.71 19.25", "C -2.54 7.42 20.57", "C -3.38 6.61 21.56", "C -3.72 7.41 22.81", "C -4.63 6.68 23.81", "C -4.96 7.53 25.04", "C -5.87 6.82 26.04", "C -6.19 7.68 27.27", "C -7.10 6.99 28.28", "C -7.42 7.85 29.50", "C -8.32 7.16 30.52", "H 1.43 6.95 16.17", "H -1.95 4.87 16.24", "H -2.26 8.54 18.11", "H -0.67 8.15 18.73", "H -1.54 5.85 19.45", "H -3.13 6.28 18.81", "H -1.60 7.73 21.06", "H -3.08 8.36 20.34", "H -4.32 6.29 21.06", "H -2.85 5.68 21.84", "H -2.78 7.71 23.32", "H -4.21 8.36 22.51", "H -4.14 5.74 24.13", "H -5.57 6.39 23.30", "H -4.02 7.82 25.54", "H -5.44 8.47 24.71", "H -5.40 5.88 26.37", "H -6.81 6.53 25.54", "H -5.25 7.98 27.76", "H -6.67 8.63 26.94", "H -8.05 6.69 27.79", "H -6.63 6.04 28.62", "H -7.89 8.79 29.16", "H -6.47 8.15 29.99", "H -8.56 7.82 31.37", "H -7.85 6.25 30.92", "H -9.28 6.86 30.06", "Si 3.66 5.75 16.85", "O 5.28 5.55 16.52", "O 3.10 4.23 16.63", "C 3.31 6.50 18.53", "C 2.36 5.69 19.43", "C 1.97 6.48 20.68", "C 1.07 5.71 21.65", "C 0.72 6.52 22.89", "C -0.17 5.78 23.89", "C -0.49 6.61 25.13", "C -1.39 5.89 26.14", "C -1.71 6.74 27.37", "C -2.61 6.04 28.38", "C -2.92 6.89 29.61", "C -3.82 6.19 30.62", "H 5.66 6.39 16.10", "H 2.15 4.24 16.25", "H 2.88 7.50 18.36", "H 4.28 6.66 19.04", "H 2.84 4.74 19.73", "H 1.45 5.43 18.87", "H 2.89 6.80 21.21", "H 1.46 7.42 20.37", "H 0.14 5.41 21.12", "H 1.57 4.77 21.95", "H 1.66 6.83 23.40", "H 0.22 7.46 22.59", "H 0.33 4.84 24.20", "H -1.11 5.47 23.39", "H 0.45 6.90 25.63", "H -0.98 7.55 24.82", "H -0.90 4.95 26.46", "H -2.33 5.59 25.64", "H -0.76 7.03 27.86", "H -2.19 7.68 27.04", "H -3.56 5.74 27.89", "H -2.13 5.09 28.70", "H -3.40 7.84 29.28", "H -1.97 7.19 30.09", "H -4.05 6.83 31.48", "H -3.34 5.27 31.01", "H -4.78 5.89 30.16"]}, "run_times": ["rev-vdW-DF2 relaxation of a molecule in VASP, with the learned potential PET-MAD-S choosing the steps (44 atoms): 542 s on 32 vCPUs (AMD EPYC).", "single points of a molecule in VASP, in rev-vdW-DF2, optB88-vdW, BEEF-vdW (44 atoms): 470 s on 32 vCPUs (AMD EPYC).", "single points of a molecule in VASP, in r²SCAN+rVV10 (44 atoms): 530 s on 32 vCPUs (AMD EPYC).", "rev-vdW-DF2 relaxation of a molecule in VASP, with the learned potential PET-MAD-S choosing the steps (3 atoms): 206 s on 8 vCPUs (AMD EPYC).", "single points of a molecule in VASP, in rev-vdW-DF2, optB88-vdW, BEEF-vdW (3 atoms): 410 s on 8 vCPUs (AMD EPYC).", "single points of a molecule in VASP, in r²SCAN+rVV10 (3 atoms): 295 s on 8 vCPUs (AMD EPYC).", "search over packings with the learned potential PET-MAD-S and D3, 2 runs (142 to 172 atoms): 972 to 1,196 s each on 32 vCPUs (Intel Xeon).", "rev-vdW-DF2 relaxation in VASP, with the learned potential PET-MAD-S choosing the steps, 11 runs (60 to 172 atoms): 566 to 2,044 s each on 32 vCPUs (AMD EPYC, Intel Xeon).", "single points in VASP, in rev-vdW-DF2, optB88-vdW, BEEF-vdW, 4 runs (60 to 172 atoms): 720 to 2,261 s each on 32 vCPUs (AMD EPYC, Intel Xeon).", "single points in VASP, in r²SCAN+rVV10, 4 runs (60 to 172 atoms): 1,717 to 4,875 s each on 32 vCPUs (AMD EPYC, Intel Xeon).", "single points in VASP, in rev-vdW-DF2, with spin, 2 runs (142 to 172 atoms): 1,371 to 1,431 s each on 32 vCPUs (AMD EPYC, Intel Xeon)."]}